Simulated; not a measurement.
{"material": "Fm-3m Au(100) on P4/nmm CaHI(001)", "family": "metals on semiconductors and insulators", "design": {"substrate": "CaHI", "film": "Au", "fit": 1}, "method": "One abrupt interface between two stoichiometric slabs in vacuum, at 0 K, with the film strained to the substrate. Indices are on the axes of each space group's standard setting. Each crystal was relaxed beforehand in r²SCAN+rVV10 in VASP. The learned potential PET-MAD ranked its faces and endings, and with D3 chose the arrangement, and but for magnetic metals and some other magnets set the film's thinning and inner displacements and each slab's far face, which DFT holds as they are. r²SCAN+rVV10 in our DFT code (PAW, 480 eV, dipole correction) relaxed up to 6 Å on each side of the interface, and the same atoms of each slab alone, for up to three pairs of endings. The values are those of the pair with the highest work of separation less the cost of its two cuts, which is the potential's less what the bare slabs gain in DFT. Band edges are those of the unstrained bulk crystals in HSE06, plus any spin–orbit shift from r²SCAN in VASP, lined up by the atoms' potentials in each slab's middle, and followed to the interface along any field there.", "check_against_measurements": {"summary": "The barriers were compared with published measurements on 249 pairs, whatever face was measured and with a pair's two barriers related by its measured gap, and were 0.45 eV off for electrons and 0.53 for holes (root mean square), with the largest misses on wide gaps. Their differences between two substrates under one metal beat predicting none, though for electrons only narrowly without the gaps of over 5 eV, but those between two metals on one substrate didn't: they were 0.44 eV off against 0.38, though 70% of those measured at 0.2 eV or more had the right sign. The works were compared with those of 62 pairs, mostly from liquid drops on ceramics or glass and then raised by 28% (the median by which the solid metals' calculated surface energies exceed their liquids' measured surface tensions), and were 0.76 J/m² too high on average, most of all on nitrides, SiC and diamond, and their differences were worse than predicting none (1.04 against 0.54 J/m²). The dipole is unchecked. Where two metals' barriers were calculated to differ by 0.65 eV or more, the measured difference was typically a third of that, so a ranking of metals is the calculation's, and may not hold in real contacts. The 25 electron barriers that were calculated at 0.6 eV or less, with 1.5 eV or more for holes, were 0.5 eV too low on average. About a fifth of the library was added after this comparison: most of its magnets, ordered alloys and semimetals, every crystal of over 24 atoms, and those with Pr, Nd or a noble gas. Eleven electron barriers with those metals, seven of them Cr's, were then 0.77 eV off, or 0.43 without Cr on BN, which was 2.2 eV too low. Three more were stopped unfinished.", "properties": {"electron barrier": {"bar": "missed, with an error in a change of substrate of 0.63 eV, against a bar of 0.40 and 1.31 for predicting no change", "least_change_taken_as_resolved": "0.65 eV"}, "hole barrier": {"bar": "missed, with an error in a change of substrate of 0.80 eV, against a bar of 0.40 and 1.71 for predicting no change", "least_change_taken_as_resolved": "0.8 eV"}}, "failed": {"a barrier's change between two metals on one substrate": "an error of 0.44 eV, against a bar of 0.40 and 0.38 for predicting no change", "work of separation": "an error in a change of 1.04 J/m², against a bar of 0.45 and 0.54 for predicting no change"}}, "warnings": ["Nothing tests how far the two crystals would react in time, or whether this interface could be grown. Other faces, endings or oxygen contents can give very different values."], "caution": "Some of these results are doubtful; see the notes after them.", "substrate": {"formula": "CaHI", "space_group": "P4/nmm", "lattice_lengths_A": [4.012, 4.012, 8.758], "face": "(001)", "cells_in_the_ending": 1, "outer_planes_before_relaxing": "I, Ca at 1.6 Å, H₂ at 2.8 Å", "on_the_relaxed_bare_face": "each element's outermost atom lies at a depth of 0.0 Å for I, 1.6 Å for Ca and 2.8 Å for H", "hse06_gap_eV": 3.91, "r2scan_rvv10_gap_without_spin_orbit_coupling_eV": 3.6, "spin_orbit_coupling_included": true, "bare_ionisation_energy_eV": 6.63, "bare_electron_affinity_eV": 2.71}, "film": {"formula": "Au", "space_group": "Fm-3m", "lattice_lengths_A": [4.112, 4.112, 4.112], "face": "(100)", "cells_in_the_ending": 1, "outer_planes_before_relaxing": "Au, Au at 2.1 Å", "note": "The lattice lengths are the unstrained crystal's, and the bare levels the strained film's.", "bare_work_function_eV": 5.13}, "fit": "2 cells of Au(100) on 1 of CaHI(001), with [010] along [100], in 16.1 Å² and 30 atoms; the film is strained by −2.4% and −2.4% in the plane and +3.8% along its normal", "values": {"electron_barrier_eV": 1.53, "hole_barrier_eV": 2.39, "work_of_separation_J_per_m2": 0.44, "shortest_distance_across_A": 3.1, "interface_dipole_eV": 0.89}, "standard_errors": {}, "definitions": {"electron_barrier_eV": "The substrate's conduction edge less the Fermi level.", "hole_barrier_eV": "The Fermi level less the substrate's valence edge.", "work_of_separation_J_per_m2": "The energy to part the interface into two relaxed slabs, with the film still strained.", "shortest_distance_across_A": "The shortest distance between an atom of the substrate and one of the film.", "interface_dipole_eV": "How far joining raises the film's levels against the substrate's, from where a common vacuum level puts them."}, "search": ["the learned potential PET-MAD, with D3's dispersion, relaxed 32 placings, and has a work of separation of 0.41 J/m² for this one", "CaHI ends, before relaxing and in one cell of its face, in I, Ca at 1.6 Å, H₂ at 2.8 Å"], "other_endings": [], "bonding": "shortest distance across 3.10 Å (Au–I, the film's atom first); contacts within 1.17 times their covalent radii and 0.7 Å of both atoms' shortest: Au–I 6.2 per nm² at 3.10 Å", "structure": {"cell_A": [[4.012, 0.0, 0.0], [0.0, 4.012, 0.0], [0.0, 0.0, 50.4]], "symbols": "I Ca H H Ca I I Ca H H Ca I I Ca H H Ca I Au Au Au Au Au Au Au Au Au Au Au Au", "substrate_atoms": 18, "positions_from_the_learned_potential_A": [[2.01, 4.01, 6.81], [0.0, 2.0, 8.41], [0.0, 4.01, 9.62], [2.0, 2.01, 9.62], [2.01, 0.0, 10.83], [0.0, 2.01, 12.4], [2.01, 0.0, 15.59], [0.0, 2.01, 17.16], [0.0, 0.0, 18.37], [2.01, 2.01, 18.37], [2.01, 0.0, 19.59], [0.0, 2.01, 21.16], [2.01, 0.0, 24.35], [4.01, 2.01, 25.89], [4.01, 0.0, 27.11], [2.0, 2.01, 27.11], [2.0, 0.0, 28.3], [4.01, 2.01, 29.85], [3.83, 0.17, 43.59], [3.83, 2.18, 41.45], [3.83, 0.18, 39.3], [3.83, 2.18, 37.16], [3.84, 0.18, 35.02], [3.84, 2.18, 32.9], [1.82, 2.18, 43.59], [1.82, 0.17, 41.45], [1.82, 2.18, 39.3], [1.83, 0.18, 37.17], [1.83, 2.18, 35.02], [1.84, 0.17, 32.9]], "relaxed_positions_A": [[2.01, 4.01, 6.81], [0.0, 2.0, 8.41], [0.0, 4.01, 9.62], [2.0, 2.01, 9.62], [2.01, 0.0, 10.83], [0.0, 2.01, 12.4], [2.01, 0.0, 15.59], [0.0, 2.01, 17.16], [0.0, 0.0, 18.37], [2.01, 2.01, 18.37], [2.01, 0.0, 19.59], [0.0, 2.01, 21.16], [2.01, 0.0, 24.35], [4.01, 2.01, 25.91], [4.01, 0.0, 27.1], [2.0, 2.01, 27.1], [2.0, 0.0, 28.3], [4.0, 2.01, 29.84], [3.83, 0.17, 43.61], [3.83, 2.18, 41.47], [3.83, 0.18, 39.32], [3.83, 2.18, 37.18], [3.84, 0.18, 35.05], [3.84, 2.18, 32.93], [1.82, 2.18, 43.61], [1.82, 0.17, 41.47], [1.83, 2.18, 39.32], [1.83, 0.18, 37.2], [1.83, 2.18, 35.05], [1.84, 0.17, 32.94]], "largest_force_eV_per_A": 0.027}, "notes_on_the_results": {"known_limit": "Against measurements of liquid metals on crystals with a gap, this method's works of separation did worse than predicting no change. They are those of ideal, clean faces, and can be many times the measured ones, above all on diamond, SiC and nitrides. "}, "run_times": ["structure search with the learned potential PET-MAD and D3 (30 atoms): 78 s on 16 vCPUs (AMD EPYC).", "r²SCAN+rVV10 potentials and edges of a bulk crystal in our DFT code (6 atoms): 4 s on 16 vCPUs (AMD EPYC).", "HSE06 band edges of a bulk crystal in our DFT code (6 atoms): 10 s on 16 vCPUs (AMD EPYC).", "r²SCAN+rVV10 relaxation of a slab in our DFT code, 3 runs (12 to 30 atoms): 18 to 67 s each on 16 vCPUs (AMD EPYC, Intel Xeon).", "r²SCAN+rVV10 single point of a slab in our DFT code, 3 runs (12 to 30 atoms): 18 to 89 s each on 16 vCPUs (Intel Xeon)."]}